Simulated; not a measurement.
{"series": "Adsorption of chlorinating gases on fluorinated α-Al₂O₃(0001), with 15.3 bridging F per nm²", "what_changes": "the gas", "about": "These values are gathered from the members' own records, and the series may have further members that aren't given here. A pair of members is compared in the methods that have both. The methods disagree on it if two put it in opposite orders, each by more than any stated margin, and it's otherwise too close to tell if one is within that margin. Signs are counted likewise. A percentage is null where the mean size is within the margin. Agreement between methods doesn't show that they're right.", "quantities": [{"quantity": "adsorption energy, in eV", "methods_and_checks": ["Plane-wave PAW DFT, with one adsorbate in a periodic slab's cell. A learned potential proposed the poses, r²SCAN+rVV10 relaxed the best, and the other functionals took its lowest structure, which they relaxed again on metals and left as it was elsewhere, so another form may be lower in them. Each value is for the lowest structure found in which the adsorbate stays whole, counted from the clean slab and the free adsorbate, and is negative for binding. A member that reacted in every start, or in effect in its lowest structure, is missing. Reactions weren't searched for and no barrier was calculated, so a member with no remark on a lower product may be only metastable too. Members can also differ in their cell, as each one's coverage shows, and unlike surfaces in their slab's thickness and in how fully they're ended."], "members": [{"member": "HCl", "note": "0.7 per nm²; no bond to the surface; its class is unchecked against measurements", "r²SCAN+rVV10": -0.15, "rev-vdW-DF2": -0.13, "RPBE-D3": -0.17, "HSE06-D3": -0.18, "ωB97M-V": -0.15}, {"member": "Cl2", "note": "0.7 per nm²; no bond to the surface; its class is unchecked against measurements", "r²SCAN+rVV10": -0.18, "rev-vdW-DF2": -0.16, "RPBE-D3": -0.18, "HSE06-D3": -0.23, "ωB97M-V": -0.19}, {"member": "BCl3", "note": "0.7 per nm²; no bond to the surface; its class is unchecked against measurements", "r²SCAN+rVV10": -0.31, "rev-vdW-DF2": -0.26, "RPBE-D3": -0.29, "HSE06-D3": -0.39, "ωB97M-V": -0.34}], "agreement": {"margin": 0.05, "all methods": {"on_each_member's_sign": {"agree": 3, "disagree": 0}, "on_each_pair's_order": {"agree": 2, "disagree": 0, "too_close_to_tell": 1}}, "rev-vdW-DF2 against r²SCAN+rVV10": {"on_each_member's_sign": {"agree": 3, "disagree": 0}, "on_each_pair's_order": {"agree": 2, "disagree": 0, "too_close_to_tell": 1}, "mean_difference": 0.03, "mean_absolute_difference_as_percent_of_the_mean_size": 14.1, "mean_absolute_difference_in_changes_between_members_as_percent_of_their_mean_size": 18.8}, "RPBE-D3 against r²SCAN+rVV10": {"on_each_member's_sign": {"agree": 3, "disagree": 0}, "on_each_pair's_order": {"agree": 2, "disagree": 0, "too_close_to_tell": 1}, "mean_difference": 0.0, "mean_absolute_difference_as_percent_of_the_mean_size": 6.3, "mean_absolute_difference_in_changes_between_members_as_percent_of_their_mean_size": 25.0}, "HSE06-D3 against r²SCAN+rVV10": {"on_each_member's_sign": {"agree": 3, "disagree": 0}, "on_each_pair's_order": {"agree": 2, "disagree": 0, "too_close_to_tell": 1}, "mean_difference": -0.0533, "mean_absolute_difference_as_percent_of_the_mean_size": 25.0, "mean_absolute_difference_in_changes_between_members_as_percent_of_their_mean_size": 31.3}, "ωB97M-V against r²SCAN+rVV10": {"on_each_member's_sign": {"agree": 3, "disagree": 0}, "on_each_pair's_order": {"agree": 2, "disagree": 0, "too_close_to_tell": 1}, "mean_difference": -0.0133, "mean_absolute_difference_as_percent_of_the_mean_size": 6.3, "mean_absolute_difference_in_changes_between_members_as_percent_of_their_mean_size": 18.8}}}]}